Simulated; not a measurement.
{"series": "Adsorption of CFx on bare NiSi(010), in the setting Pnma, whose b is the shortest axis", "what_changes": "the number of F", "about": "These values are gathered from the members' own records, and the series may have further members that aren't given here. A pair of members is compared in the methods that have both. The methods disagree on it if two put it in opposite orders, each by more than any stated margin, and it's otherwise too close to tell if one is within that margin. Signs are counted likewise. A percentage is null where the mean size is within the margin. Agreement between methods doesn't show that they're right.", "quantities": [{"quantity": "adsorption energy, in eV", "methods_and_checks": ["Plane-wave PAW DFT, with one adsorbate in a periodic slab's cell. A learned potential proposed the poses, r²SCAN+rVV10 relaxed the best, and the other functionals took its lowest structure, which they relaxed again on metals and left as it was elsewhere, so another form may be lower in them. Each value is for the lowest structure found in which the adsorbate stays whole, counted from the clean slab and the free adsorbate, and is negative for binding. A member that reacted in every start, or in effect in its lowest structure, is missing. Reactions weren't searched for and no barrier was calculated, so a member with no remark on a lower product may be only metastable too. Members can also differ in their cell, as each one's coverage shows, and unlike surfaces in their slab's thickness and in how fully they're ended."], "members": [{"member": "CF", "note": "0.9 per nm²; C bonded to the surface's Si at 1.87 Å, with 4 Ni–Si bonds of the slab opened; counted from a metastable form of the clean slab; its class is unchecked against measurements", "r²SCAN+rVV10": -4.48, "rev-vdW-DF2": -4.45, "vdW-DF2": -3.76, "RPBE": -3.75}, {"member": "CF2", "note": "0.9 per nm²; C bonded to the surface's Si at 1.99 Å, with 2 Ni–Si bonds of the slab opened; counted from a metastable form of the clean slab; the search also met a lower product of a reaction, at -4.42 eV in r²SCAN+rVV10; its class is unchecked against measurements", "r²SCAN+rVV10": -2.78, "rev-vdW-DF2": -2.6, "vdW-DF2": -2.2}, {"member": "CF3", "note": "0.9 per nm²; C bonded to the surface's Si at 1.96 Å; counted from a metastable form of the clean slab; the search also met a lower product of a reaction, at -4.06 eV in r²SCAN+rVV10; its class is unchecked against measurements; its own record has a doubt", "r²SCAN+rVV10": -2.71, "rev-vdW-DF2": -2.61, "vdW-DF2": -2.32}, {"member": "CF4", "note": "0.9 per nm²; no bond to the surface; counted from a metastable form of the clean slab; its class is unchecked against measurements", "r²SCAN+rVV10": -0.21, "rev-vdW-DF2": -0.14, "vdW-DF2": -0.16}], "agreement": {"margin": 0.05, "all methods": {"on_each_member's_sign": {"agree": 4, "disagree": 0}, "on_each_pair's_order": {"agree": 5, "disagree": 1}}, "rev-vdW-DF2 against r²SCAN+rVV10": {"on_each_member's_sign": {"agree": 4, "disagree": 0}, "on_each_pair's_order": {"agree": 5, "disagree": 0, "too_close_to_tell": 1}, "mean_difference": 0.095, "mean_absolute_difference_as_percent_of_the_mean_size": 3.7, "mean_absolute_difference_in_changes_between_members_as_percent_of_their_mean_size": 3.7}, "vdW-DF2 against r²SCAN+rVV10": {"on_each_member's_sign": {"agree": 4, "disagree": 0}, "on_each_pair's_order": {"agree": 5, "disagree": 1}, "mean_difference": 0.435, "mean_absolute_difference_as_percent_of_the_mean_size": 17.1, "mean_absolute_difference_in_changes_between_members_as_percent_of_their_mean_size": 17.1}}}]}